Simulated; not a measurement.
{"property": "nucleation of a metal on a surface: a small cluster, flat against heaped", "metal": "Ag", "atoms": 2, "substrate": "graphene", "series": ["Ag clusters on graphene, by the number of atoms", "Clusters of 2 atoms on graphene, by the metal", "Clusters of 2 Ag atoms, by the substrate"], "slab": "It's one free-standing layer. Its cell has 50 atoms.", "method": "Plane-wave PAW DFT, with a dipole correction, a 4×4 k-mesh and 0.05 eV of Gaussian smearing, from which the energies are extrapolated to none. r²SCAN+rVV10 (cutoff 450 eV) chose the structures. PBEsol (420 eV) and rev-vdW-DF2 (420 eV) relaxed those again wherever they give a value, with no wider search. Each of these has its own lattice constant. In the DFT code each final energy had a search for lower electronic states with collinear spins, which doesn't try every magnetic order. There is no spin–orbit, zero-point or thermal term, and no vibrations were calculated. The free atom is in each method's lowest state, which needn't be the real atom's.", "search": "The learned potentials PET-MAD-S v1.6.0 and PET-OMat-S v1.0.0 (with D3) and a third one relaxed 350 random, grown and altered starts, and any that split or came within 4.3 Å of its periodic image was dropped. r²SCAN+rVV10 at 450 eV on a 2×2 k-mesh shifted off Γ began to relax 14 of their low structures, and went on with 8, of which 4 had the full settings. A potential also chose some of the relaxations' steps, but every structure here ends on DFT's own forces (at most 0.06 eV/Å, or 0.08 in the other relaxed methods).", "definitions": "A cluster is heaped if an atom sits on top of others, or stands over 1.2 Å above one and clearly further from the slab, so an upright one counts. Any other is called flat, and can be tilted, puckered or even three-dimensional. Either may be a saddle. One under which a bond of the slab has parted counts apart, as reacted. Reactions, alloying and defects weren't searched for. But for their difference, the energies are of the lower of flat and heaped, and a positive binding is a gain.", "known_errors": "This method missed our own marks against measurements. In r²SCAN+rVV10, dimers' binding on metals had a median error of 47% (0.09 eV; always guessing the measured median gives 34%), too strong in 6 of 14, with the right sign in 10 of 11 changes over 0.1 eV. Lone atoms' binding, nearly all on metals, had a median error of 26% (0.53 eV; always guessing the measured median gives 15%), too strong in 21 of 26, with the right sign in 48 of 62 changes over 0.1 eV. Whether the flat cluster of six is the lower gave the observed wetting in 50 of 59 pairs, and wrongly said 'wets' in 9 and 'does not wet' in 0, while guessing that metals alone are wetted gets 50. No nitride, silica or passivated face was among these. A search of twice the effort from another seed, on 25 random pairs of this sort, ended over 0.1 eV lower for 8 of 129 structures and as much higher for 1 (by at most 1.2 eV, or 11% of that one's binding against free atoms). It found 6 forms that the first hadn't, and missed 3. With a denser mesh (and a metal one layer thicker) or a wider sheet, the binding per atom of 12 clusters of four against free atoms moved by at most 0.09 eV (2%). Heaped less flat moved by at most 0.11 eV (10% of its mean size), but for one case whose new search missed the lowest heap, by 2.0 eV.", "energies_eV": {"heaped less flat, for the whole cluster (positive if flat is lower)": {"r²SCAN+rVV10": -0.13, "PBEsol": -0.24, "rev-vdW-DF2": -0.09}, "binding per atom, against lone adatoms": {"r²SCAN+rVV10": 0.89, "PBEsol": 1.05, "rev-vdW-DF2": 0.9}, "binding of the last atom, against a lone adatom": {"r²SCAN+rVV10": 1.78, "PBEsol": 2.11, "rev-vdW-DF2": 1.8}, "energy per atom over the bulk metal": {"r²SCAN+rVV10": 2.01, "PBEsol": 1.93, "rev-vdW-DF2": 1.68}, "binding per atom, against free atoms": {"r²SCAN+rVV10": 1.16, "PBEsol": 1.16, "rev-vdW-DF2": 1.08}}, "agreement_on_the_sign": {"heaped less flat, for the whole cluster (positive if flat is lower)": "all 3 methods agree", "binding per atom, against lone adatoms": "all 3 methods agree"}, "structures_in_r²SCAN+rVV10": {"surface_cell_ang": [[12.27, 0.0], [6.14, 10.63]], "flat": {"shape": "a line", "raised_atoms": 0, "distances_between_neighbours_ang": [2.54], "each_atom's_nearest_in_the_slab_ang": ["C 3.21", "C 3.25"], "heights_over_the_clean_slab's_highest_atom_but_H_ang": [3.03, 3.15], "largest_move_of_a_slab_atom_but_H_ang": 0.06, "bader_charge_e": 0.04, "atoms'_Hirshfeld_moments_muB": [0.0, 0.0], "moment_of_the_cell_muB": 0.0, "work_function_eV": 4.54, "binding_within_the_cluster_lifted_off_and_frozen_eV": 1.78, "binding_of_that_frozen_cluster_to_the_slab_eV": 0.42, "distance_to_its_periodic_image_ang": 10.0, "atoms_from_its_middle_ang": ["Ag -1.01 0.77 -0.06", "Ag 1.01 -0.77 0.06"], "nearest_slab_atoms_ang": ["C -0.89 1.74 -3.12", "C -2.12 1.03 -3.10", "C 1.56 -1.09 -3.13", "C 0.34 -0.38 -3.15", "C 0.34 1.03 -3.14", "C -2.12 -0.39 -3.12", "C -0.89 -1.09 -3.14", "C 2.79 -0.38 -3.11", "C 1.56 -2.51 -3.11"]}, "heaped": {"shape": "a line", "raised_atoms": 1, "distances_between_neighbours_ang": [2.52], "each_atom's_nearest_in_the_slab_ang": ["C 5.00", "C 2.48"], "heights_over_the_clean_slab's_highest_atom_but_H_ang": [5.02, 2.5], "largest_move_of_a_slab_atom_but_H_ang": 0.02, "bader_charge_e": -0.02, "atoms'_Hirshfeld_moments_muB": [0.0, 0.0], "moment_of_the_cell_muB": 0.0, "work_function_eV": 4.6, "binding_within_the_cluster_lifted_off_and_frozen_eV": 1.78, "binding_of_that_frozen_cluster_to_the_slab_eV": 0.55, "distance_to_its_periodic_image_ang": 12.3, "atoms_from_its_middle_ang": ["Ag 0.00 0.00 1.26", "Ag 0.00 0.00 -1.26"], "nearest_slab_atoms_ang": ["C 0.03 0.03 -3.74", "C 0.03 -1.40 -3.75", "C -1.21 0.74 -3.75", "C 1.26 0.74 -3.75"]}}, "lone_adatom": {"binding_against_the_free_atom_eV": {"r²SCAN+rVV10": 0.27, "PBEsol": 0.1, "rev-vdW-DF2": 0.18}, "in_r²SCAN+rVV10": {"each_atom's_nearest_in_the_slab_ang": ["C 2.76, C 3.09, C 3.12, C 3.13"], "heights_over_the_clean_slab's_highest_atom_but_H_ang": [2.77], "largest_move_of_a_slab_atom_but_H_ang": 0.02, "bader_charge_e": 0.02, "atoms'_Hirshfeld_moments_muB": [0.9], "moment_of_the_cell_muB": 1.0, "work_function_eV": 4.39}}, "free_atom's_unpaired_electrons": {"r²SCAN+rVV10": 1.0, "PBEsol": 1.0, "rev-vdW-DF2": 1.0}, "bulk_metal_cohesive_energy_eV": {"r²SCAN+rVV10": 3.17, "PBEsol": 3.09, "rev-vdW-DF2": 2.77}, "clean_slab_in_r²SCAN+rVV10": {"work_function_eV": 4.27}, "run_times": ["relaxations with a learned potential, and not DFT, 6 runs (51 to 52 atoms): 1 to 5 s each on one shared H100.", "search for a cluster's structures on the learned potential PET-MAD-S v1.6.0, 2 runs (51 to 52 atoms): 45 to 179 s each on 8 vCPUs (Intel Xeon).", "search for a cluster's structures on the learned potential PET-OMat-S v1.0.0, 2 runs (51 to 52 atoms): 76 to 100 s each on 8 vCPUs (AMD EPYC, Intel Xeon).", "r²SCAN+rVV10 points of a first look at a cluster, in the DFT code, 10 runs (51 to 52 atoms): 39 to 102 s each on 8 vCPUs (AMD EPYC, Intel Xeon).", "r²SCAN+rVV10 points of a first look at a cluster (first steps chosen on PET-MAD-S v1.6.0, corrected to them), in the DFT code, 3 runs (51 to 52 atoms): 51 to 105 s each on 8 vCPUs (AMD EPYC).", "r²SCAN+rVV10 points of a first look at a cluster (first steps chosen on PET-OMat-S v1.0.0, corrected to them), in the DFT code, 9 runs (51 to 52 atoms): 56 to 185 s each on 8 vCPUs (AMD EPYC, Intel Xeon).", "r²SCAN+rVV10 points that relax a cluster (first steps chosen on PET-OMat-S v1.0.0, corrected to them), in the DFT code, 5 runs (51 to 52 atoms): 18 to 157 s each on 8 vCPUs (AMD EPYC, Intel Xeon).", "r²SCAN+rVV10 points that relax a cluster, in the DFT code, 2 runs (52 atoms): 12 to 18 s each on 8 vCPUs (AMD EPYC).", "r²SCAN+rVV10 points that relax a cluster, with the search for lower states (first steps chosen on PET-OMat-S v1.0.0, corrected to them), in the DFT code, 4 runs (51 to 52 atoms): 116 to 191 s each on 16 vCPUs (AMD EPYC, Intel Xeon).", "r²SCAN+rVV10 points that relax a cluster, with the search for lower states, in the DFT code (52 atoms): 267 s on 16 vCPUs (Intel Xeon).", "PBEsol points that relax a cluster, with the search for lower states (first steps chosen on PET-OMat-S v1.0.0, corrected to them), in the DFT code (52 atoms): 172 s on 16 vCPUs (Intel Xeon).", "rev-vdW-DF2 points that relax a cluster, with the search for lower states (first steps chosen on PET-OMat-S v1.0.0, corrected to them), in the DFT code (52 atoms): 71 s on 16 vCPUs (AMD EPYC).", "r²SCAN+rVV10 single points of a cluster lifted off its slab, with the search for lower states, in the DFT code, 2 runs (2 atoms): 19 to 24 s each on 8 vCPUs (AMD EPYC).", "PBEsol points that relax a cluster, with the search for lower states, in the DFT code (52 atoms): 66 s on 16 vCPUs (AMD EPYC).", "rev-vdW-DF2 points that relax a cluster, with the search for lower states, in the DFT code (52 atoms): 71 s on 16 vCPUs (AMD EPYC).", "r²SCAN+rVV10 scan of a sheet's lattice constant in the DFT code (2 atoms): 6 s on 8 vCPUs (AMD EPYC).", "r²SCAN+rVV10 relaxation of a clean slab (50 atoms): 83 s on 16 vCPUs (AMD EPYC).", "test of whether clusters break a slab's bonds, on the learned potential PET-MAD-S v1.6.0 (54 atoms): 355 s on 4 vCPUs (AMD EPYC).", "test of whether clusters break a slab's bonds, on the learned potential PET-OMat-S v1.0.0 (54 atoms): 168 s on 4 vCPUs (AMD EPYC).", "drawing of a cluster's random starts, 14 runs (51 to 56 atoms): 2 to 3 s each on 4 vCPUs (AMD EPYC, Intel Xeon).", "r²SCAN+rVV10 points that relax a cluster (first steps chosen on PET-MAD-S v1.6.0, corrected to them), in the DFT code, 2 runs (51 atoms): 110 to 154 s each on 8 vCPUs (Intel Xeon).", "r²SCAN+rVV10 points that relax a cluster, with the search for lower states (first steps chosen on PET-MAD-S v1.6.0, corrected to them), in the DFT code (51 atoms): 203 s on 16 vCPUs (Intel Xeon).", "PBEsol scan of a sheet's lattice constant in the DFT code (2 atoms): 5 s on 8 vCPUs (AMD EPYC).", "PBEsol relaxation of a clean slab, 2 runs (50 atoms): 5 to 56 s each on 16 vCPUs (AMD EPYC).", "PBEsol points that relax a cluster, with the search for lower states (first steps chosen on PET-MAD-S v1.6.0, corrected to them), in the DFT code (51 atoms): 207 s on 16 vCPUs (Intel Xeon).", "rev-vdW-DF2 scan of a sheet's lattice constant in the DFT code (2 atoms): 8 s on 8 vCPUs (AMD EPYC).", "rev-vdW-DF2 relaxation of a clean slab, 2 runs (50 atoms): 7 to 63 s each on 16 vCPUs (AMD EPYC).", "rev-vdW-DF2 points that relax a cluster, with the search for lower states (first steps chosen on PET-MAD-S v1.6.0, corrected to them), in the DFT code (51 atoms): 154 s on 16 vCPUs (Intel Xeon).", "r²SCAN+rVV10 single point of a clean slab, with the search for lower states, in the DFT code (50 atoms): 63 s on 16 vCPUs (AMD EPYC).", "r²SCAN+rVV10 states of a free atom in the DFT code (1 atoms): 28 s on 8 vCPUs (AMD EPYC).", "r²SCAN+rVV10 relaxation of a bulk metal in the DFT code (1 atoms): 8 s on 8 vCPUs (AMD EPYC).", "PBEsol single point of a clean slab, with the search for lower states, in the DFT code (50 atoms): 43 s on 16 vCPUs (AMD EPYC).", "PBEsol states of a free atom in the DFT code (1 atoms): 9 s on 8 vCPUs (AMD EPYC).", "PBEsol relaxation of a bulk metal in the DFT code (1 atoms): 8 s on 8 vCPUs (AMD EPYC).", "rev-vdW-DF2 single point of a clean slab, with the search for lower states, in the DFT code (50 atoms): 51 s on 16 vCPUs (AMD EPYC).", "rev-vdW-DF2 states of a free atom in the DFT code (1 atoms): 23 s on 8 vCPUs (AMD EPYC).", "rev-vdW-DF2 relaxation of a bulk metal in the DFT code (1 atoms): 6 s on 8 vCPUs (AMD EPYC)."]}